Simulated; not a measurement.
{"formula": "Tc2O3Br4", "space_group": "C2/m", "property": "plasma frequency and Fermi velocity", "method": {"name": "r²SCAN+rVV10", "program": "The DFT code and BoltzTraP2 26.3.1", "known_error": "In our tests on 28 metals, its plasma frequencies missed the measured ones by 13% in the median and were mostly too high, most of all in the magnets Fe and FeSn, at 1.7 and 2.6 times the measured."}, "notes": ["BoltzTraP2 interpolated the bands from 1502 irreducible k-points. The sums over the Fermi surface are at 300 K, without spin–orbit coupling. The plasma frequency is Drude's, unscreened. All electrons are taken to have one mean free path λ, which isn't calculated. Correlations that make electrons heavier are left out.", "These are the figures of the magnetic order that is given, and can change much with that order.", "The remaining notes are on the crystal's structure and ground state.", "Without a U, r²SCAN+rVV10 can turn an insulating oxide or halide with moments into a metal.", "r²SCAN+rVV10 can give a metal moments that are too large, or that the real one lacks, and can choose the wrong order."], "caution": "Some of these results are doubtful; see the notes after them.", "values": {"plasma_frequency_eV": 2.63, "rms_fermi_velocity_1e5_m_per_s": 7.35, "resistivity_times_mean_free_path_1e-16_ohm_m2": 52.2, "lowest_plasma_frequency_eV": 0.05, "highest_plasma_frequency_eV": 4.55, "resistivity_times_mean_free_path_along_best_axis_1e-16_ohm_m2": 17.4, "resistivity_times_mean_free_path_along_worst_axis_1e-16_ohm_m2": null}, "structure": {"cell": {"a": 15.984, "b": 3.701, "c": 6.851, "beta": 99.81}, "sites": [["Tc", "4i", 0.0496, 0, 0.2604], ["O", "2a", 0, 0, 0], ["O", "4i", 0.4512, 0, 0.7281], ["Br", "4i", 0.1014, 0, 0.6417], ["Br", "4i", 0.1968, 0, 0.2106]], "relaxed_in": "r²SCAN+rVV10", "starting_structure": "a guess, made by putting other elements into another crystal's structure, and relaxing or resizing it with learned potentials"}, "ground_state": {"method": "r²SCAN+rVV10", "program": "dft", "energy_above_hull_meV_per_atom": 18, "magnetic_order": "antiferromagnetic"}, "notes_on_the_results": {"notes": ["The plasma frequency is 4.55 eV along b, 0.13 at 3° from a and 0.05 at 3° from the normal to the ab plane, with a root mean square of 2.63. On their own k-mesh, these sums have 0.11 states per eV and atom at the Fermi level.", "The resistivity times λ is 17.4 × 10⁻¹⁶ Ω m² along b, 18000 at 3° from a and over 100000 at 3° from the normal to the ab plane, with a harmonic mean of 52.2. A product of over 999 isn't given as a value, since it is only rough, and the k-mesh's noise can make it far too low.", "A plasma frequency under 0.2 eV may be mostly the k-mesh's noise.", "Its free electrons move almost only along one direction. Such a metal often opens a gap by a Peierls distortion, which needs a larger cell or less symmetry than the relaxation allows.", "The remaining notes are on the crystal's structure and ground state.", "The crystal's relaxation began in space group P-1 with 9 atoms in the primitive cell, and ended within 0.03 Å of the higher symmetry of space group C2/m."]}, "run_times": {"this_property": ["r²SCAN+rVV10 single point with band energies, 6 runs (9 atoms, 504 k-points, spin-polarised): from 44 s (bands at 751 k-points) to 1.7 min (bands at 320 k-points) on 16 vCPUs, summing to 6.4 min.", "BoltzTraP2, band interpolation and Boltzmann transport, 3 runs (9 atoms, 6 bands): from 3 s (196 irreducible k-points) to 9 s (1,502 irreducible k-points) on 4 vCPUs (AMD EPYC), summing to 16 s.", "Together these used 1.7 vCPU-hours."]}}